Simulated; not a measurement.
{"material": "R-3c Ti₂O₃(01-12) on P-1 HfZrO₄(001) [baddeleyite (001)]", "family": "metals on semiconductors and insulators", "design": {"substrate": "HfZrO4", "film": "Ti2O3", "fit": 1}, "method": "One abrupt interface between two stoichiometric slabs in vacuum, at 0 K, with the film strained to the substrate. Indices are on the axes of each space group's standard setting. Each crystal was relaxed beforehand in r²SCAN+rVV10 in VASP. The learned potential PET-MAD ranked its faces and endings, and with D3 chose the arrangement, and but for magnetic metals and some other magnets set the film's thinning and inner displacements and each slab's far face, which DFT holds as they are. r²SCAN+rVV10 in our DFT code (PAW, 480 eV, dipole correction) relaxed up to 6 Å on each side of the interface, and the same atoms of each slab alone, for up to three pairs of endings. The values are those of the pair with the highest work of separation less the cost of its two cuts, which is the potential's less what the bare slabs gain in DFT. Band edges are those of the unstrained bulk crystals in HSE06, plus any spin–orbit shift from r²SCAN in VASP, lined up by the atoms' potentials in each slab's middle, and followed to the interface along any field there.", "check_against_measurements": {"summary": "The barriers were compared with published measurements on 249 pairs, whatever face was measured and with a pair's two barriers related by its measured gap, and were 0.45 eV off for electrons and 0.53 for holes (root mean square), with the largest misses on wide gaps. Their differences between two substrates under one metal beat predicting none, though for electrons only narrowly without the gaps of over 5 eV, but those between two metals on one substrate didn't: they were 0.44 eV off against 0.38, though 70% of those measured at 0.2 eV or more had the right sign. The works were compared with those of 62 pairs, mostly from liquid drops on ceramics or glass and then raised by 28% (the median by which the solid metals' calculated surface energies exceed their liquids' measured surface tensions), and were 0.76 J/m² too high on average, most of all on nitrides, SiC and diamond, and their differences were worse than predicting none (1.04 against 0.54 J/m²). The dipole is unchecked. Where two metals' barriers were calculated to differ by 0.65 eV or more, the measured difference was typically a third of that, so a ranking of metals is the calculation's, and may not hold in real contacts. The 25 electron barriers that were calculated at 0.6 eV or less, with 1.5 eV or more for holes, were 0.5 eV too low on average. About a fifth of the library was added after this comparison: most of its magnets, ordered alloys and semimetals, every crystal of over 24 atoms, and those with Pr, Nd or a noble gas. Eleven electron barriers with those metals, seven of them Cr's, were then 0.77 eV off, or 0.43 without Cr on BN, which was 2.2 eV too low. Three more were stopped unfinished.", "properties": {"electron barrier": {"bar": "missed, with an error in a change of substrate of 0.63 eV, against a bar of 0.40 and 1.31 for predicting no change", "least_change_taken_as_resolved": "0.65 eV"}, "hole barrier": {"bar": "missed, with an error in a change of substrate of 0.80 eV, against a bar of 0.40 and 1.71 for predicting no change", "least_change_taken_as_resolved": "0.8 eV"}}, "failed": {"a barrier's change between two metals on one substrate": "an error of 0.44 eV, against a bar of 0.40 and 0.38 for predicting no change", "work of separation": "an error in a change of 1.04 J/m², against a bar of 0.45 and 0.54 for predicting no change"}}, "known_limit": "Against measurements of liquid metals on crystals with a gap, this method's works of separation did worse than predicting no change. They are those of ideal, clean faces, and can be many times the measured ones, above all on diamond, SiC and nitrides.", "warnings": ["HfZrO₄ is a small ordered cell, which stands for a crystal whose mixed atoms are usually disordered. Its gap and band edges may differ from a random one's by a few tenths of an eV.", "Nothing tests how far the two crystals would react in time, or whether this interface could be grown. Other faces, endings or oxygen contents can give very different values."], "caution": "Some of these results are doubtful; see the notes after them.", "substrate": {"formula": "HfZrO4", "space_group": "P-1", "lattice_lengths_A": [5.118, 5.194, 5.295], "face": "(001)", "cells_in_the_ending": 1, "outer_planes_before_relaxing": "O, ZrO at 0.8 Å, HfO at 1.6 Å, O₂ at 2.5 Å (the cut goes through a plane of O₂, and leaves it partly filled, with O)", "on_the_relaxed_bare_face": "each element's outermost atom lies at a depth of 0.0 Å for O, 0.9 Å for Zr and 1.2 Å for Hf", "hse06_gap_eV": 5.37, "r2scan_rvv10_gap_without_spin_orbit_coupling_eV": 4.29, "spin_orbit_coupling_included": true, "bare_ionisation_energy_eV": 8.29, "bare_electron_affinity_eV": 2.93}, "film": {"formula": "Ti2O3", "space_group": "R-3c", "lattice_lengths_A": [5.09, 5.09, 13.769], "face": "(01-12)", "cells_in_the_ending": 1, "outer_planes_before_relaxing": "O₂, Ti₂ at 0.5 Å, O₂ at 1.2 Å, Ti₂ at 1.9 Å", "on_the_relaxed_bare_face": "each element's outermost atom lies at a depth of 0.0 Å for O and 0.5 Å for Ti", "note": "The lattice lengths are the unstrained crystal's, and the bare levels the strained film's.", "bare_work_function_eV": 2.79}, "fit": "1 cell of Ti₂O₃(01-12) on 1 of HfZrO₄(001), with [2-1-10] along [100], in 26.6 Å² and 88 atoms; the film is strained by +0.6% and −4.7% in the plane and +1.9% along its normal", "values": {"electron_barrier_eV": 0.69, "hole_barrier_eV": 4.68, "work_of_separation_J_per_m2": 2.48, "shortest_distance_across_A": 1.97, "interface_dipole_eV": -0.83}, "standard_errors": {"work_of_separation_J_per_m2": 0.02, "electron_barrier_eV": 0.14, "hole_barrier_eV": 0.14, "interface_dipole_eV": 0.11, "shortest_distance_across_A": 0.01}, "definitions": {"electron_barrier_eV": "The substrate's conduction edge less the Fermi level.", "hole_barrier_eV": "The Fermi level less the substrate's valence edge.", "work_of_separation_J_per_m2": "The energy to part the interface into two relaxed slabs, with the film still strained.", "shortest_distance_across_A": "The shortest distance between an atom of the substrate and one of the film.", "interface_dipole_eV": "How far joining raises the film's levels against the substrate's, from where a common vacuum level puts them.", "standard_errors": "Rough allowances for tied endings, a field in a slab, charge in r²SCAN's bands or a semimetal's gap on the k-mesh. They aren't statistical, and leave out the method's own error."}, "search": ["the learned potential PET-MAD, with D3's dispersion, relaxed 32 placings of 2 pairs of endings, and has a work of separation of 2.83 J/m² for this one", "HfZrO₄ ends, before relaxing and in one cell of its face, in O, ZrO at 0.8 Å, HfO at 1.6 Å, O₂ at 2.5 Å (the cut goes through a plane of O₂, and leaves it partly filled, with O)", "Ti₂O₃ ends, before relaxing and in one cell of its face, in O₂, Ti₂ at 0.5 Å, O₂ at 1.2 Å, Ti₂ at 1.9 Å", "HfZrO₄'s indices are on its ordered cell's axes, and its (001) is the (001) face of its parent baddeleyite"], "other_endings": ["in the same DFT with HfZrO₄ ending in O, HfO at 0.8 Å, ZrO at 1.5 Å, O₂ at 2.5 Å (the cut goes through a plane of O₂, and leaves it partly filled, with O), which ranks 0.10 J/m² behind: electron barrier 0.41 eV, hole barrier 4.96 eV, dipole −0.61 eV and work of separation 2.43 J/m², with a bare ionisation energy of 8.36 eV for HfZrO₄ and Ti–O nearest across (its joined cell's furthest atom, of O, moved 0.40 Å; less sure, for charge in r²SCAN's own bands)", "another pair of endings ties with the first, in this ranking or in the potential's alone, so its values could have come first"], "bonding": "shortest distance across 1.97 Å (Ti–O, the film's atom first); contacts within 1.17 times their covalent radii and 0.7 Å of both atoms' shortest: Ti–O 7.5 per nm² at 1.97–2.07 Å, O–Zr 7.5 per nm² at 2.28–2.34 Å", "structure": {"cell_A": [[5.118, 0.0, 0.0], [0.012, 5.194, 0.0], [0.0, 0.0, 50.4]], "symbols": "O O Zr Hf O O O O Hf Zr O O O O Zr Hf O O O O Hf Zr O O O O Zr Hf O O O O Hf Zr O O O O Zr Hf O O O O Hf Zr O O O O Ti Ti O O Ti Ti O O O O Ti Ti O O Ti Ti O O O O Ti Ti O O Ti Ti O O O O Ti Ti O O Ti Ti O O", "substrate_atoms": 48, "positions_from_the_learned_potential_A": [[2.81, 3.72, 7.55], [5.11, 1.07, 7.89], [1.57, 5.01, 8.45], [3.94, 2.48, 8.73], [0.36, 3.68, 9.21], [2.36, 1.36, 9.62], [2.75, 4.0, 10.12], [4.69, 1.72, 10.66], [1.27, 2.86, 11.03], [3.51, 0.26, 11.41], [0.07, 4.31, 11.78], [1.92, 1.36, 12.37], [2.39, 3.86, 12.68], [4.22, 0.89, 13.37], [0.84, 5.0, 13.64], [3.05, 2.41, 14.07], [4.78, 3.48, 14.35], [1.48, 1.3, 15.05], [1.98, 3.94, 15.27], [3.81, 1.76, 15.97], [0.41, 2.83, 16.25], [2.62, 0.24, 16.68], [4.36, 4.34, 16.95], [1.04, 1.37, 17.66], [1.56, 3.86, 17.88], [3.35, 0.88, 18.59], [5.09, 4.99, 18.87], [2.19, 2.4, 19.3], [3.91, 3.47, 19.57], [0.62, 1.28, 20.28], [1.12, 3.93, 20.49], [2.94, 1.75, 21.2], [4.67, 2.82, 21.47], [1.76, 0.23, 21.9], [3.5, 4.33, 22.18], [0.19, 1.34, 22.91], [0.69, 3.85, 23.19], [2.53, 0.91, 23.8], [4.22, 4.98, 24.1], [1.3, 2.35, 24.52], [3.03, 3.49, 24.86], [4.91, 1.23, 25.47], [0.31, 3.87, 25.95], [2.14, 1.57, 26.38], [3.76, 2.75, 26.67], [0.98, 0.2, 27.24], [2.9, 4.26, 27.69], [4.69, 1.5, 27.97], [4.37, 3.78, 42.84], [3.4, 1.18, 42.85], [2.79, 2.88, 42.29], [4.98, 0.29, 42.29], [1.04, 1.79, 41.79], [1.62, 4.38, 41.78], [0.05, 3.32, 40.98], [2.61, 0.72, 40.98], [3.38, 2.53, 40.45], [4.4, 5.13, 40.45], [1.83, 0.56, 39.11], [0.82, 3.15, 39.11], [0.1, 4.99, 38.62], [2.57, 2.39, 38.62], [3.59, 3.92, 37.92], [4.19, 1.33, 37.91], [2.58, 0.28, 37.18], [0.07, 2.88, 37.17], [0.82, 4.71, 36.72], [1.84, 2.11, 36.72], [4.39, 2.81, 35.32], [3.37, 0.21, 35.33], [2.63, 2.04, 34.87], [0.03, 4.63, 34.87], [1.04, 0.97, 34.15], [1.62, 3.57, 34.15], [0.01, 2.51, 33.41], [2.65, 5.1, 33.41], [3.37, 1.75, 32.95], [4.42, 4.35, 32.95], [1.89, 4.97, 31.55], [0.84, 2.38, 31.62], [0.12, 4.23, 31.11], [2.6, 1.6, 31.07], [3.67, 3.11, 30.38], [4.19, 0.54, 30.41], [2.62, 4.57, 29.64], [0.23, 2.09, 29.72], [0.76, 3.95, 29.11], [1.84, 1.14, 29.18]], "relaxed_positions_A": [[2.81, 3.72, 7.55], [5.11, 1.07, 7.89], [1.57, 5.01, 8.45], [3.94, 2.48, 8.73], [0.36, 3.68, 9.21], [2.36, 1.36, 9.62], [2.75, 4.0, 10.12], [4.69, 1.72, 10.66], [1.27, 2.86, 11.03], [3.51, 0.26, 11.41], [0.07, 4.31, 11.78], [1.92, 1.36, 12.37], [2.39, 3.86, 12.68], [4.22, 0.89, 13.37], [0.84, 5.0, 13.64], [3.05, 2.41, 14.07], [4.78, 3.48, 14.35], [1.48, 1.3, 15.05], [1.98, 3.94, 15.27], [3.81, 1.76, 15.97], [0.41, 2.83, 16.25], [2.62, 0.24, 16.68], [4.36, 4.34, 16.95], [1.04, 1.37, 17.66], [1.56, 3.86, 17.88], [3.35, 0.88, 18.59], [5.09, 4.99, 18.87], [2.19, 2.4, 19.3], [3.91, 3.47, 19.57], [0.62, 1.28, 20.28], [1.12, 3.93, 20.49], [2.94, 1.75, 21.2], [4.67, 2.82, 21.47], [1.76, 0.23, 21.9], [3.5, 4.33, 22.18], [0.19, 1.36, 22.87], [0.68, 3.86, 23.16], [2.51, 0.9, 23.79], [4.23, 4.99, 24.12], [1.3, 2.35, 24.52], [3.03, 3.49, 24.82], [4.9, 1.25, 25.43], [0.3, 3.89, 25.91], [2.13, 1.61, 26.37], [3.74, 2.79, 26.67], [0.98, 0.22, 27.27], [2.94, 4.33, 27.64], [4.67, 1.54, 27.93], [4.42, 3.62, 42.82], [3.45, 1.02, 42.83], [2.84, 2.72, 42.27], [5.03, 0.13, 42.27], [1.09, 1.63, 41.77], [1.67, 4.23, 41.76], [0.1, 3.16, 40.96], [2.66, 0.56, 40.96], [3.44, 2.37, 40.43], [4.45, 4.97, 40.43], [1.89, 0.4, 39.09], [0.87, 3.0, 39.09], [0.15, 4.83, 38.6], [2.62, 2.23, 38.6], [3.64, 3.77, 37.9], [4.24, 1.17, 37.89], [2.63, 0.13, 37.16], [0.12, 2.72, 37.15], [0.88, 4.55, 36.7], [1.89, 1.95, 36.7], [4.44, 2.65, 35.3], [3.42, 0.05, 35.31], [2.68, 1.88, 34.85], [0.08, 4.48, 34.85], [1.06, 0.84, 34.13], [1.7, 3.43, 34.13], [0.08, 2.39, 33.4], [2.68, 4.99, 33.4], [3.44, 1.6, 32.93], [4.44, 4.2, 32.94], [1.89, 4.96, 31.55], [0.91, 2.39, 31.56], [0.12, 4.2, 31.07], [2.66, 1.54, 31.06], [3.63, 3.11, 30.33], [4.27, 0.55, 30.39], [2.64, 4.64, 29.66], [0.2, 2.11, 29.7], [0.81, 3.96, 29.1], [1.83, 1.19, 29.15]], "largest_force_eV_per_A": 0.024}, "notes_on_the_results": {"warnings": ["HfZrO₄'s bare levels, and so the dipole, are those of its partly filled plane, and may be far from a real surface's. So may the line-up, where the crystals hardly bond."]}, "run_times": ["structure search with the learned potential PET-MAD and D3 (88 atoms): 147 s on 16 vCPUs (AMD EPYC).", "r²SCAN+rVV10 potentials and edges of a bulk crystal in our DFT code (12 atoms): 6 s on 16 vCPUs (AMD EPYC).", "HSE06 band edges of a bulk crystal in our DFT code (12 atoms): 9 s on 16 vCPUs (AMD EPYC).", "r²SCAN+rVV10 relaxation of a slab in our DFT code, 5 runs (40 to 88 atoms): 108 to 569 s each on 16 vCPUs (Intel Xeon).", "r²SCAN+rVV10 single point of a slab in our DFT code, 5 runs (40 to 88 atoms): 34 to 249 s each on 16 vCPUs (AMD EPYC, Intel Xeon)."]}